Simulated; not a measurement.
{"subject": "Segregation of Sb to the Σ3 (111)[1-10] symmetric tilt boundary of Cu (fcc)", "series": ["Guests at the Σ3 (111)[1-10] symmetric tilt boundary of Cu (fcc), in which the guest changes", "Sb at the grain boundaries of Cu (fcc), in which the boundary changes", "Sb at the Σ3 (111)[1-10] symmetric tilt boundary of fcc metals, in which the host changes"], "method": "Plane-wave PAW r²SCAN, at a cutoff of 450 eV, with no spin–orbit coupling, zero-point energy or entropy. The periodic cell has 144 sites and one guest for every 0.66 nm² of the boundary, 8.8 Å from its images. Its size is fixed, and its second boundary, whose atoms are held, is 12.4 Å away. The learned potential PET-MAD proposed forms at the boundary from 15 starts. r²SCAN relaxed 2 of those forms, mostly the likeliest to be lowest. The perfect crystal, in a cell of 108 sites, was searched likewise. The starts had the guest both on sites and in holes, and an atom that it replaces goes to the perfect crystal. A guest beside a vacancy wasn't tried, and a large one may lie lower there. Relaxations ran to 0.015 eV/Å, looser than the program's default, on 6 k-points with a Gaussian smearing of 0.25 eV. Each energy is a single point on 35 k-points, at a smearing of 0.15 eV, with a search for lower electronic states, extrapolated to no smearing. In those the program solves a few k-points and interpolates to the rest, which isn't its default, and the search's trials take a coarser mesh. The other cells' meshes are about as dense. The other methods are such single points on r²SCAN's lowest structures, scaled to their own volume of Cu: PBEsol (360 eV, lengths × 0.9964) and RPBE (360 eV, lengths × 1.0269). Neighbours are an element's atoms up to 1.25 times as far as its nearest. A segregation energy is a form's energy less that of the guest's lowest form in the perfect crystal, so a negative one means that the boundary binds it. Whether the guest would dissolve or precipitate isn't tested.", "known_errors": "In our tests on 14 cases in metals, twice the area moved the lowest segregation energy by 0.04 eV on average (6% of the mean size, and at most 0.20 eV), and the change in the work of separation by 0.05 eV on average (5% of the mean size, and at most 0.39 eV). Harder searches on other potentials found a form over 0.05 eV lower, in the bulk or at the boundary, in none of 40 random cases, and on the faces in 1 of 40.", "lab_check": "This sort missed its lab check, of segregation energies in metals. Differences between guests' enthalpies in one metal were off by 0.43 eV, or 139% of their measured size. The median of three of our higher-energy boundaries stood for a polycrystal. Ours is the lowest site's energy at 0 K, while a measurement is made hot, and averages over many sites.", "clean_boundary": {"method": "r²SCAN", "crystal": "fcc", "sigma": 3, "disorientation_deg": 60.0, "energy_J_m2": 0.024, "excess_volume_A": -0.0, "work_of_separation_J_m2": 3.15, "roomiest_hole_radius_A": 1.79, "roomiest_hole_radius_in_the_bulk_A": 1.79, "repeat_in_coincidence_cells": 1, "found_by": "A search of 3,379 trials on interatomic potentials, ranked by the learned PET-MAD, varied the grains' slide, the boundary's number of atoms and its repeat, at the crystal's composition. r²SCAN relaxed the lowest candidates, and this is the lowest of those that ended soundly, or the simplest that ties with it."}, "in_the_perfect_crystal": [{"form": "in place of Cu", "r²SCAN": {"site_without_the_guest": {"neighbours": "12 Cu at a mean 2.53 Å", "Voronoi_volume_A3": 11.4}, "guest_to_neighbours_A": {"Cu": [2.62, 2.62, 2.62, 2.62, 2.62, 2.62, 2.62, 2.62, 2.62, 2.62, 2.62, 2.62]}, "guest_Voronoi_volume_A3": 12.7, "largest_move_of_the_host_A": 0.09, "guest_Bader_charge_e": 0.09}}], "at_the_boundary": [{"form": "in place of Cu, on the plane", "such_places_per_nm2": 18.06, "r²SCAN": {"site_without_the_guest": {"neighbours": "12 Cu at a mean 2.53 Å", "Voronoi_volume_A3": 11.4}, "guest_to_neighbours_A": {"Cu": [2.61, 2.61, 2.61, 2.61, 2.61, 2.61, 2.63, 2.63, 2.63, 2.63, 2.63, 2.63]}, "guest_Voronoi_volume_A3": 12.7, "largest_move_of_the_host_A": 0.12, "guest_Bader_charge_e": 0.08, "segregation_energy_eV": 0.0}}, {"form": "in place of Cu, 2.1 Å from the plane", "such_places_per_nm2": 36.13, "r²SCAN": {"site_without_the_guest": {"neighbours": "12 Cu at a mean 2.53 Å", "Voronoi_volume_A3": 11.4}, "guest_to_neighbours_A": {"Cu": [2.61, 2.61, 2.61, 2.61, 2.61, 2.61, 2.63, 2.63, 2.63, 2.63, 2.63, 2.63]}, "guest_Voronoi_volume_A3": 12.7, "largest_move_of_the_host_A": 0.12, "guest_Bader_charge_e": 0.09}}], "lowest_form": {"segregation_energy_eV": {"r²SCAN": 0.0, "PBEsol": 0.0, "RPBE": 0.01}, "agreement": "In r²SCAN, PBEsol and RPBE the value is within 0.05 eV of zero."}, "cohesion": {"method": "The cell is parted at the weakest cut that was found for the clean boundary (others may be as weak) by 13 Å of vacuum, with a dipole correction, and relaxed. The change in the work of separation is the guest's energy on the faces less that in its lowest form at the boundary (Rice and Wang's measure), so a positive one strengthens it and a negative one embrittles it. This is ideal brittle parting, with no plasticity, and it matters only as far as the guest gathers there. r²SCAN relaxed 3 of the potential's forms on the faces.", "lab_check": "This sort passed its lab check, of the sign of a guest's effect on cohesion in metals. Most of those measurements are loose, and the size of the change is unchecked.", "with_the_guest_in_its_lowest_form_on_or_just_under_either_face": {"form": "in place of Cu, 0.7 Å beyond the outermost plane of a face", "r²SCAN": {"site_without_the_guest": {"neighbours": "9 Cu at a mean 2.52 Å"}, "guest_off_that_site_A": 0.67, "guest_to_neighbours_A": {"Cu": [2.65, 2.65, 2.65, 2.65, 2.65, 2.65, 3.03, 3.04, 3.04]}, "largest_move_of_the_host_A": 0.05, "guest_Bader_charge_e": -0.05, "change_in_work_function_eV": -0.15, "segregation_energy_eV": -1.97}, "change_in_work_of_separation_eV_per_guest": {"r²SCAN": -1.97, "PBEsol": -1.81, "RPBE": -1.55}, "at_this_coverage": {"r²SCAN": {"J_m2": -0.48, "percent_of_the_clean_work": -15.1}}, "agreement": "The methods agree on the sign. In r²SCAN, PBEsol and RPBE it lowers the work of separation of the boundary. They span 0.42 eV, or 21% of the largest."}, "with_the_guest_left_where_that_cut_finds_it": "the same form"}, "structure": {"about": "The lowest form at the boundary, relaxed in r²SCAN, in Å, from the guest outwards. The boundary is normal to z.", "cell": [[7.585, -4.379, 0.0], [7.585, 4.379, 0.0], [0.0, 0.0, 24.772]], "atoms": "Sb 0.00 0.00 0.00; Cu 2.61 0.01 0.00; Cu 1.30 -2.26 0.00; Cu 1.31 2.25 0.00; Cu -1.30 -2.26 0.00; Cu -1.31 2.25 0.00; Cu -2.61 0.01 0.00; Cu -1.30 0.75 -2.15; Cu -1.30 0.75 2.16; Cu 1.31 0.75 -2.15; Cu 0.00 -1.51 -2.15; Cu 0.01 -1.51 2.15; Cu 1.31 0.75 2.15; Cu 0.00 2.92 2.09; Cu -2.53 -1.46 2.09; Cu 0.00 2.92 -2.09; Cu -2.53 -1.46 -2.09; Cu 2.53 -1.46 -2.09; Cu 2.54 -1.46 2.09; Cu 3.79 -2.19 0.00; Cu 0.00 4.37 0.00; Cu -3.79 -2.19 0.00; Cu -3.80 0.74 -2.09; Cu -3.80 0.74 2.09; Cu 3.81 0.74 -2.09; Cu 3.81 0.74 2.09; Cu 0.01 1.46 -4.17; Cu -1.26 -0.74 -4.17; Cu -1.26 -0.74 4.17; Cu 0.01 1.46 4.17; Cu 1.27 -0.74 -4.17; Cu 1.27 -0.74 4.17; Cu 5.06 0.00 0.00; Cu -5.06 0.00 0.00; Cu -2.53 1.46 -4.17; Cu -2.53 1.46 4.17; Cu 2.55 1.46 -4.17; Cu 0.01 -2.94 -4.17; Cu 2.55 1.46 4.17; Cu 0.01 -2.94 4.17; Cu -5.04 -1.45 2.09; Cu -5.04 -1.45 -2.09; Cu 5.05 -1.45 -2.09; Cu 5.05 -1.45 2.09; Cu -1.26 3.64 -4.15; Cu -3.78 -0.73 -4.15; Cu -1.26 3.64 4.15; Cu -3.78 -0.73 4.15; Cu 1.28 3.64 -4.15; Cu -2.51 -2.92 -4.15; Cu 1.28 3.64 4.15; Cu -2.51 -2.92 4.15; Cu 3.80 -0.73 -4.15; Cu 3.80 -0.73 4.15; Cu 0.01 -0.01 -6.23; Cu 0.01 -0.01 6.23; Cu -6.32 0.71 -2.09; Cu -6.32 0.71 2.09; Cu 6.32 0.71 -2.09; Cu 6.33 0.71 2.09; Cu -5.06 1.46 -4.15; Cu -5.06 1.46 4.15; Cu -1.25 2.18 -6.22; Cu -2.52 -0.01 -6.22; Cu -2.51 -0.01 6.22; Cu -1.25 2.18 6.22; Cu 1.28 2.18 -6.22; Cu -1.25 -2.20 -6.22; Cu 1.28 2.18 6.22; Cu -1.25 -2.20 6.22; Cu 2.54 -0.01 -6.22; Cu 1.28 -2.20 -6.22; Cu 2.54 0.00 6.22; Cu 1.27 -2.20 6.22; Cu 0.01 4.36 -6.21; Cu -3.77 -2.19 -6.21; Cu 0.01 4.36 6.21; Cu -3.77 -2.19 6.21; Cu -3.79 2.19 -6.21; Cu -3.79 2.19 6.21; Cu -5.04 -0.01 -6.21; Cu -5.04 -0.01 6.21; Cu 5.07 -0.01 -6.21; Cu 5.07 -0.01 6.21; Cu -1.25 0.72 -8.28; Cu -1.25 0.72 8.28; Cu 1.28 0.72 -8.28; Cu 0.02 -1.47 -8.28; Cu 1.28 0.72 8.28; Cu 0.02 -1.47 8.28; Cu -2.51 -1.47 -8.27; Cu 0.02 2.91 -8.27; Cu 0.02 2.91 8.27; Cu -2.51 -1.47 8.27; Cu 2.55 -1.47 -8.27; Cu 2.54 -1.47 8.27; Cu -2.51 2.91 -8.27; Cu -3.78 0.72 -8.27; Cu -2.51 2.91 8.27; Cu -3.78 0.72 8.27; Cu 3.81 0.72 -8.27; Cu 3.81 0.72 8.27; Cu -5.04 -1.47 -8.27; Cu -5.04 -1.47 8.27; Cu -6.30 0.72 -8.27; Cu -6.30 0.72 8.27; Cu 0.02 1.45 -10.33; Cu -1.24 -0.74 -10.33; Cu 0.02 1.45 10.33; Cu -1.24 -0.74 10.33; Cu 1.29 -0.74 -10.33; Cu 1.29 -0.74 10.33; Cu 6.34 0.72 -8.27; Cu 6.34 0.72 8.27; Cu -2.51 1.45 -10.33; Cu -2.51 1.45 10.33; Cu 0.02 -2.94 -10.33; Cu 2.55 1.45 -10.33; Cu 0.02 -2.94 10.33; Cu 2.55 1.45 10.33; Cu -3.77 -0.74 -10.32; Cu -1.24 3.63 -10.32; Cu -1.24 3.64 10.33; Cu -3.77 -0.74 10.33; Cu -2.50 -2.93 -10.32; Cu 1.29 3.63 -10.32; Cu -2.50 -2.93 10.33; Cu 1.29 3.63 10.33; Cu 3.82 -0.74 -10.33; Cu 3.82 -0.74 10.33; Cu -5.03 1.45 -10.33; Cu -5.04 1.45 10.33; Cu 0.03 -0.02 -12.39; Cu -1.23 2.17 -12.39; Cu -2.50 -0.02 -12.39; Cu 1.29 2.17 -12.39; Cu -1.23 -2.21 -12.39; Cu 1.29 -2.21 -12.39; Cu 2.56 -0.02 -12.39; Cu -3.76 2.17 -12.39; Cu -3.76 -2.21 -12.39; Cu 0.03 4.36 -12.39; Cu -5.03 -0.02 -12.39; Cu 5.09 -0.02 -12.39"}, "run_times": ["relaxations with the learned potential PET-MAD, which propose the guest's sites, 3 runs (108 to 144 atoms): 127 to 331 s each on 16 vCPUs (AMD EPYC).", "r²SCAN relaxation, 8 runs (108 to 144 atoms): 90 to 423 s each on 8 vCPUs (AMD EPYC, Intel Xeon).", "r²SCAN single point, with a search for lower electronic states, in the DFT code, 6 runs (108 to 144 atoms): 354 to 2,079 s each on 16 vCPUs (AMD EPYC, Intel Xeon).", "r²SCAN single point, with a search for lower electronic states, in the DFT code (108 atoms): 40 s on one H200.", "PBEsol stresses of the perfect crystal, for its lattice, in the DFT code (1 atoms): 4 s on 16 vCPUs (AMD EPYC).", "PBEsol single point, with a search for lower electronic states, in the DFT code, 2 runs (108 atoms): 319 to 322 s each on 8 vCPUs (AMD EPYC).", "RPBE stresses of the perfect crystal, for its lattice, in the DFT code (1 atoms): 5 s on 16 vCPUs (AMD EPYC).", "RPBE single point, with a search for lower electronic states, in the DFT code, 2 runs (108 atoms): 349 to 466 s each on 8 vCPUs (AMD EPYC).", "PBEsol single point, with a search for lower electronic states, in the DFT code, 2 runs (144 atoms): 351 to 706 s each on 16 vCPUs (AMD EPYC, Intel Xeon).", "RPBE single point, with a search for lower electronic states, in the DFT code, 2 runs (144 atoms): 362 to 662 s each on 16 vCPUs (AMD EPYC).", "r²SCAN relaxation, 4 runs (144 to 145 atoms): 144 to 301 s each on 16 vCPUs (AMD EPYC, AMD EPYC 9755, Intel Xeon).", "r²SCAN relaxation (144 atoms): 18 s on one H100.", "PBEsol single point, with a search for lower electronic states, in the DFT code (144 atoms): 34 s on one H100.", "PBEsol single point, with a search for lower electronic states, in the DFT code (144 atoms): 35 s on one H200.", "RPBE single point, with a search for lower electronic states, in the DFT code (144 atoms): 36 s on one H100.", "RPBE single point, with a search for lower electronic states, in the DFT code (144 atoms): 42 s on one H200."]}